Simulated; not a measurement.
{"formula": "CrSbTe", "space_group": "P2_13", "property": "Bader charges", "method": {"name": "r²SCAN, with Bader's analysis of the density", "program": "our DFT code", "known_error": "In our tests on over 100 crystals, our DFT code's and VASP's mean charges of an element differed by 0.01 e in the median, and by about 0.3 e at most, in perchlorates, where our DFT code's match a calculation with all the electrons."}, "notes": ["A Bader charge is not an oxidation state: in a salt it's usually smaller, and in an alloy it also counts how the atoms share the space.", "Our own script averages the atoms' charges, and gives any maximum of the density on a bond between two like atoms of a non-metal or metalloid to those atoms.", "The values leave out spin–orbit coupling.", "The remaining notes are on the crystal's structure and ground state.", "r²SCAN can choose the wrong magnetic order, or give one to a crystal that really has none."], "caution": "The crystal's structure or ground state is in some doubt; see the notes after the results.", "structure": {"cell": {"a": 6.674}, "sites": [["Cr", "4a", 0.2494, 0.2494, 0.2494], ["Sb", "4a", 0.6262, 0.6262, 0.6262], ["Te", "4a", 0.8705, 0.8705, 0.8705]], "relaxed_in": "r²SCAN", "starting_structure": "a guess, made by putting other elements into a known structure and scaling its cell"}, "values": {"mean_charges_e": {"Cr": 0.88, "Sb": -0.29, "Te": -0.59}, "mean_basin_volumes_Å3": {"Cr": 13.3, "Sb": 29.5, "Te": 31.5}}, "ground_state": {"method": "r²SCAN", "program": "our DFT code", "energy_above_hull_meV_per_atom": 39, "magnetic_order": "ferromagnetic"}, "notes_on_the_results": {"notes": ["The remaining notes are on the crystal's structure and ground state.", "Without a U, the gap in r²SCAN of a compound with moments on an open d shell can be several times too narrow."]}, "run_times": {"this_property": ["Our DFT code, r²SCAN single point with Bader charges (12 atoms, 128 k-points, spin-polarised): 1.7 min on 4 vCPUs (AMD EPYC)."]}}